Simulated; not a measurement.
{"formula": "NaLaP2Se6", "space_group": "P-1", "property": "Bader charges", "method": {"name": "r²SCAN+rVV10, with Bader's analysis of the density", "program": "our DFT code", "known_error": "In our tests on over 100 crystals, our DFT code's and VASP's mean charges of an element differed by 0.01 e in the median, and by about 0.3 e at most, in perchlorates, where our DFT code's match a calculation with all the electrons."}, "notes": ["Sites are numbered by element in the order of the structure's list, and are given only where an element's atoms differ by 0.05 e or more.", "A Bader charge is not an oxidation state: in a salt it's usually smaller, and in an alloy it also counts how the atoms share the space.", "Our own script averages the atoms' charges, and gives any maximum of the density on a bond between two like atoms of a non-metal or metalloid to those atoms.", "The remaining notes are on the crystal's structure and ground state.", "The gap in r²SCAN+rVV10 is typically 20 to 30% too narrow, by our tests."], "structure": {"cell": {"a": 7.237, "b": 7.486, "c": 9.734, "alpha": 88.31, "beta": 86.79, "gamma": 88.26}, "sites": [["Na", "2i", 0.0236, 0.096, 0.2273], ["La", "2i", 0.4827, 0.6135, 0.2514], ["P", "2i", 0.1382, 0.5364, 0.5343], ["P", "2i", 0.4406, 0.8912, 0.9404], ["Se", "2i", 0.1155, 0.5289, 0.759], ["Se", "2i", 0.1937, 0.7987, 0.4432], ["Se", "2i", 0.1981, 0.797, 0.0628], ["Se", "2i", 0.3285, 0.3215, 0.4571], ["Se", "2i", 0.3369, 0.3158, 0.0561], ["Se", "2i", 0.3822, 0, 0.7372]], "relaxed_in": "r²SCAN+rVV10", "starting_structure": "a guess, made by putting other elements into another crystal's structure, and relaxing or resizing it with learned potentials"}, "values": {"mean_charges_e": {"Na": 0.88, "La": 1.87, "P": 0.41, "Se": -0.59}, "charges_of_unlike_sites_e": {"Se1": -0.59, "Se2": -0.58, "Se3": -0.6, "Se4": -0.59, "Se5": -0.64, "Se6": -0.57}, "mean_basin_volumes_Å3": {"Na": 10.7, "La": 21.8, "P": 14.5, "Se": 33.6}}, "ground_state": {"method": "r²SCAN+rVV10", "program": "our DFT code", "energy_above_hull_meV_per_atom": 0, "magnetic_order": "none"}, "run_times": {"this_property": ["Our DFT code, r²SCAN+rVV10 single point with Bader charges (20 atoms, 72 k-points): 40 s on 16 vCPUs (Intel Xeon)."]}}